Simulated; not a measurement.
{"formula": "MnAsO2At", "space_group": "P2_1/m", "property": "band gap", "method": {"name": "HSE06, without phonons or spin–orbit coupling, but for the values that name the coupling", "program": "dft", "known_error": "In our tests on 44 magnetic insulators of 3d metals, HSE06 missed the measured gap, mostly an edge of absorption, by 0.7 eV on average, and was usually too wide."}, "notes": ["Whether the gap is direct is judged in the zone of the magnetic cell, which is twice as large as the crystal's primitive cell and folds its bands.", "Excitations within a partly filled d shell can absorb light far below this gap.", "That is with the moments along c, and is only an estimate, since a magnet's band edges may be other states in the two methods.", "The remaining notes are on the crystal's structure and ground state.", "Nearly all the compounds of At from which the hull is built are copies of like elements' compounds, so a missing competing phase is likelier than usual.", "Spin–orbit coupling, left out unless a result names it, is strong in At. In our r²SCAN tests it raised four astatides' formation energies by 0.2 eV per At atom, lowered KAtF₄'s by as much, and narrowed the astatides' gaps by up to 0.9 eV.", "r²SCAN can choose the wrong magnetic order, or give one to a crystal that really has none."], "caution": "The crystal's structure or ground state is in some doubt; see the notes after the results.", "values": {"band_gap_eV": 2.74, "gap_type": "indirect", "least_direct_gap_eV": 2.88, "band_gap_with_spin_orbit_eV": 2.04}, "structure": {"cell": {"a": 6.964, "b": 3.957, "c": 7.05, "beta": 104.56}, "sites": [["Mn", "2e", 0.1627, 0.25, 0.4279], ["As", "2e", 0.1243, 0.25, 0.9021], ["O", "2e", 0.9667, 0.25, 0.654], ["O", "2e", 0.9671, 0.25, 0.0847], ["At", "2e", 0.5539, 0.25, 0.2808]], "relaxed_in": "r²SCAN", "starting_structure": "a guess, made by putting other elements into another crystal's structure, with its cell estimated from like compounds, by learned potentials and a fit to DFT's volumes"}, "ground_state": {"method": "r²SCAN", "program": "dft", "energy_above_hull_meV_per_atom": 167, "band_gap_eV": 1.97, "band_gap_with_spin_orbit_eV": 1.27, "magnetic_order": "antiferromagnetic"}, "notes_on_the_results": {"notes": ["The gap with spin–orbit coupling is HSE06's, less the 0.70 eV that the coupling takes from the gap in r²SCAN on this structure.", "The remaining notes are on the crystal's structure and ground state.", "A non-collinear magnetic order, of which none was calculated, is likely to be lower.", "The ground state's band edges weren't searched for again with spin–orbit coupling, so its gap with that may be too wide."]}, "run_times": {"this_property": ["HSE06 single point with band energies (20 atoms, 18 k-points, bands at 7 k-points, spin-polarised): 40 s on 16 vCPUs (AMD EPYC)."]}}